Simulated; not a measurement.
{"series": "Adsorption of compounds of Ga on amorphous Al₂O₃ with 7.2 OH per nm²", "what_changes": "the ligands", "about": "These values are gathered from the members' own records, and the series may have further members that aren't given here. A pair of members is compared in the methods that have both. The methods disagree on it if two put it in opposite orders, each by more than any stated margin, and it's otherwise too close to tell if one is within that margin. Signs are counted likewise. A percentage is null where the mean size is within the margin. Agreement between methods doesn't show that they're right.", "quantities": [{"quantity": "adsorption energy, in eV", "methods_and_checks": ["Plane-wave PAW DFT, with one adsorbate in a periodic slab's cell. A learned potential proposed the poses, r²SCAN+rVV10 relaxed the best, and the other functionals took its lowest structure, which they relaxed again on metals and left as it was elsewhere, so another form may be lower in them. Each value is for the lowest structure found in which the adsorbate stays whole, counted from the clean slab and the free adsorbate, and is negative for binding. A member that reacted in every start, or in effect in its lowest structure, is missing. Reactions weren't searched for and no barrier was calculated, so a member with no remark on a lower product may be only metastable too. Members can also differ in their cell, as each one's coverage shows, and unlike surfaces in their slab's thickness and in how fully they're ended."], "members": [{"member": "GaCl3", "note": "0.9 per nm²; Ga bonded to the surface's O at 1.90 Å, hydrogen-bonded, with 1 O–H bond of the slab opened, reaching below the outermost atoms; counted from a metastable form of the clean slab; counted from the monomer, though its vapour can be largely dimers; its class is unchecked against measurements", "r²SCAN+rVV10": -2.25, "rev-vdW-DF2": -1.87, "RPBE-D3": -1.78, "HSE06-D3": -2.32, "ωB97M-V": -2.28}, {"member": "GaMe3", "note": "0.9 per nm²; Ga bonded to the surface's O at 2.06 Å, with 1 O–H bond of the slab opened; counted from a metastable form of the clean slab; its class is unchecked against measurements", "r²SCAN+rVV10": -1.35, "rev-vdW-DF2": -1.08, "RPBE-D3": -1.06, "HSE06-D3": -1.38, "ωB97M-V": -1.34}, {"member": "GaEt3", "note": "0.9 per nm²; Ga bonded to the surface's O at 2.07 Å; counted from a metastable form of the clean slab; its class is unchecked against measurements", "r²SCAN+rVV10": -1.48, "rev-vdW-DF2": -1.22, "RPBE-D3": -1.25, "HSE06-D3": -1.49, "ωB97M-V": -1.47}], "agreement": {"margin": 0.05, "all methods": {"on_each_member's_sign": {"agree": 3, "disagree": 0}, "on_each_pair's_order": {"agree": 3, "disagree": 0}}, "rev-vdW-DF2 against r²SCAN+rVV10": {"on_each_member's_sign": {"agree": 3, "disagree": 0}, "on_each_pair's_order": {"agree": 3, "disagree": 0}, "mean_difference": 0.303, "mean_absolute_difference_as_percent_of_the_mean_size": 17.9, "mean_absolute_difference_in_changes_between_members_as_percent_of_their_mean_size": 13.3}, "RPBE-D3 against r²SCAN+rVV10": {"on_each_member's_sign": {"agree": 3, "disagree": 0}, "on_each_pair's_order": {"agree": 3, "disagree": 0}, "mean_difference": 0.33, "mean_absolute_difference_as_percent_of_the_mean_size": 19.5, "mean_absolute_difference_in_changes_between_members_as_percent_of_their_mean_size": 26.7}, "HSE06-D3 against r²SCAN+rVV10": {"on_each_member's_sign": {"agree": 3, "disagree": 0}, "on_each_pair's_order": {"agree": 3, "disagree": 0}, "mean_difference": -0.0367, "mean_absolute_difference_as_percent_of_the_mean_size": 2.2, "mean_absolute_difference_in_changes_between_members_as_percent_of_their_mean_size": 6.7}, "ωB97M-V against r²SCAN+rVV10": {"on_each_member's_sign": {"agree": 3, "disagree": 0}, "on_each_pair's_order": {"agree": 3, "disagree": 0}, "mean_difference": -0.00333, "mean_absolute_difference_as_percent_of_the_mean_size": 1.0, "mean_absolute_difference_in_changes_between_members_as_percent_of_their_mean_size": 4.4}}}]}